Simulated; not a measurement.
{"property": "ideal shear strength", "host": "NbN", "host_structure": "rock-salt", "load": "shear on (1 1 0) along [1 -1 0]", "series": ["Ideal strengths of rock-salt NbN", "The ideal strength of rock-salt crystals in shear on (1 1 0) along [1 -1 0]"], "definition": "The crystal's (1 1 0) planes, whose normal is z, are sheared evenly towards [1 -1 0], which is x, with its atoms and the other five stresses relaxed. The ideal strength is the first peak of the true stress against the engineering strain, along a path that keeps the cell's periodicity and the symmetry that the load leaves. It is an upper bound for a crystal with no defects, and real ones usually fail far below it.", "method": "r²SCAN, PBEsol and RPBE each relaxed the crystal and followed its own path, in VASP 6.6.1 (a patched build), in a cell of 2 atoms with 6,859 k-points and Methfessel–Paxton smearing of 0.2 eV. All values are from plane waves to 600 eV and the PAW datasets Nb_sv_GW and N_GW_new. Stresses were corrected for the basis's Pulay stress. An optimiser of ours relaxed whatever the load's symmetry leaves free, until what was left should change the stress by about 1% or 0.02 GPa, though a point, even the peak, can be some 6% high where the crystal is about to give way. The highest point was then nudged, within that symmetry, and relaxed again more tightly. A fall of under 2% or 0.12 GPa isn't counted as a peak. The peak is the highest calculated point, so its strain can be off by half a step, and its stress can be about 2% low. The runs had no spin, and at the highest stress a start from parallel moments found no lower state. There is no spin–orbit coupling, zero-point motion or temperature.", "known_errors": "On the cases calculated so far, the main method missed its check against published measurements, most of them taken from abstracts or at second hand: a crystal's lowest limit in shear differed from the stress at an indenter's first pop-in by 38% (1.9 GPa) at the median of 22 crystals, and was the higher in 12, and the order was right in 83% of the pairs whose measurements differ by over 30%. In a sample of cases, a finer k-mesh with less smearing moved most peaks by under 1%, but several metals' by up to 7%. Where a curve pauses, the mesh can also decide whether that pause counts as the first peak, and so change the value severalfold. Single points in a second code, our DFT code, on the same structures gave most peak stresses within 2%, and all over 1 GPa within 6%. A metal's first slope is less certain than its peak. ", "doubts": ["Some of these results are doubtful; see the notes after them."], "peak_stress_GPa": {"r2SCAN": 25.7, "PBEsol": 27.5, "RPBE": 21.8}, "agreement": "The methods span 5.7 GPa, or 23% of their mean size.", "strain_at_the_peak_percent": {"r2SCAN": 17.5, "PBEsol": 17.5, "RPBE": 17.5}, "how_the_path_ends": {"r2SCAN, PBEsol and RPBE": "The stress passes through a smooth peak."}, "earlier_instability": "Whether a distortion that the path forbids sets in earlier wasn't tested.", "peak_stress_over_modulus_under_this_load_r2SCAN": 0.092, "unstrained_crystal": {"space_group": "Fm-3m (225)", "conventional_cell_to_which_the_indices_refer": {"r2SCAN": {"a_ang": 4.411}, "PBEsol": {"a_ang": 4.381}, "RPBE": {"a_ang": 4.442}}, "modulus_under_this_load_from_the_elastic_constants_r2SCAN_GPa": 278, "the_same_from_a_parabola_through_the_path's_first_three_points_r2SCAN_GPa": 286, "structure_r2SCAN": {"cell_ang": [[-1.56, -2.206, 1.56], [1.56, -2.206, 1.56], [0.0, 0.0, 3.119]], "atoms_ang": ["Nb 0.000 0.000 0.000", "N 0.000 -2.206 3.119"]}}, "path_r2SCAN": {"columns": ["strain_percent", "stress_GPa", "energy_meV_per_atom", "volume_change_percent", "strain_along_z_percent", "the_Nb–N_bond_that_stretches_most_ang"], "rows": ["0.0 | 0.0 | 0.0 | 0.0 | 0.0 | 2.206", "1.4 | 3.84 | 1.8 | 0.0 | 0.0 | 2.222", "3.5 | 9.02 | 11.0 | 0.2 | 0.3 | 2.247", "7.0 | 16.7 | 41.2 | 0.8 | 1.3 | 2.294", "10.5 | 22.3 | 87.4 | 1.8 | 2.8 | 2.348", "14.0 | 25.1 | 143.1 | 3.1 | 4.6 | 2.407", "17.5 | 25.7 | 203.1 | 4.6 | 7.0 | 2.468", "21.0 | 25.0 | 264.0 | 6.1 | 10.1 | 2.53"]}, "path_PBEsol_strain_percent_and_stress_GPa": "0.0 0.0; 1.4 4.15; 3.5 9.68; 7.0 17.8; 10.5 23.7; 14.0 26.6; 17.5 27.5; 21.0 27.2; 24.5 24.7", "path_RPBE_strain_percent_and_stress_GPa": "0.0 0.0; 1.4 3.44; 3.5 8.03; 7.0 14.6; 10.5 19.2; 14.0 21.3; 17.5 21.8; 21.0 21.5; 24.5 19.8", "at_the_highest_stress_r2SCAN": {"space_group": "C2/m (12)", "stresses_xx_yy_zz_yz_xz_xy_GPa_tension_positive": [-0.01, 0.0, -0.01, 0.0, 25.7, 0.0], "bonds_in_the_cell_with_their_lengths_unstrained_and_here_ang": ["2 Nb–N: 2.21 to 2.47", "2 Nb–N: 2.21 to 2.18", "2 Nb–N: 2.21 to 2.10"], "structure": {"cell_ang": [[-1.272, -2.175, 1.669], [1.818, -2.175, 1.669], [0.546, 0.0, 3.338]], "atoms_ang": ["Nb 0.000 0.000 0.000", "N 0.546 -2.175 3.338"]}}, "notes_on_the_results": {"doubts": ["In r²SCAN this structure is unstable, or nearly so, even with no load: its lowest phonon is 10.63i THz at q = (1, 0, 0), and its stiffness's least eigenvalue 65 GPa. So the values are those of a crystal that may distort only as far as its cell and symmetry allow."]}, "run_times": ["r²SCAN relaxation of the crystal, in VASP (2 atoms): 236 s on 16 vCPUs (AMD EPYC).", "r²SCAN relaxations along the path, in VASP, 2 runs (2 atoms): 763 to 1,378 s each on 16 vCPUs (AMD EPYC).", "r²SCAN single point at the peak, and a trial of moments, in VASP (2 atoms): 332 s on 16 vCPUs (AMD EPYC).", "r²SCAN phonons and stiffness of the unstrained crystal, in VASP (32 atoms): 1,717 s on 32 vCPUs (AMD EPYC).", "PBEsol relaxation of the crystal, in VASP (2 atoms): 28 s on 16 vCPUs (Intel Xeon).", "PBEsol relaxations along the path, in VASP (2 atoms): 836 s on 16 vCPUs (AMD EPYC).", "RPBE relaxation of the crystal, in VASP (2 atoms): 28 s on 16 vCPUs (AMD EPYC).", "RPBE relaxations along the path, in VASP (2 atoms): 952 s on 16 vCPUs (AMD EPYC)."]}